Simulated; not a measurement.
{"what": "One Ar atom of 50 eV hits a monolayer of WSe₂, along the normal, as an ion from a plasma would", "aimed_at": "a point 0.1 Å from the highest atom, which is Se", "series": "Other records change one of the energy, the projectile, the angle, the aim and the surface.", "method": "Born–Oppenheimer dynamics on r²SCAN forces from plane-wave PAW DFT in VASP, at a cutoff of 400 eV, with the PAW files Se_GW, W_sv_GW and Ar_GW, the Γ point, Gaussian smearing of 0.08 eV and no dipole correction. Our script moved the atoms by velocity Verlet, with a varying time step. The slab was relaxed in r²SCAN, to forces of 0.03 eV/Å, and starts at rest, with no thermal or zero-point motion. The Ar arrives as a neutral atom with 50 eV far from the surface, and stands for an ion that has been neutralised on its way in. Atoms over 6.8 Å to the side of the first contact have a weak friction, which takes up what would have spread sideways, unless the projectile has touched them or they're off their sites. Spin-polarised states are tried as atoms come loose. They're also tried every 70 steps while a bond is broken. From 171 fs on, up to 32 more trials come every four steps while a recoil of B, C, N, O, S, Se, Mo or W that has been torn from its bonds has no moment, or has come back with a high spin (when a lower one is tried), and up to 20 of them every ten steps while a bond is broken and there's no spin. A torn recoil counts as loose. If a trial's state is lower, and the atom or group that gains the moment is loose, that gets the difference back as motion, having been pulled back by too high a state. Otherwise the difference is lost. Whatever comes clear of the slab is taken out of the cell, and its energy is corrected for the rest of its way by calculating it and the slab apart. The run ends 60 fs after the last atom had 1 eV or was on its way out, or at a limit of time or steps. It goes on for up to 510 fs after the hardest collision while a halogen, or a projectile heavier than He, is driven in and most of the energy is potential, since it may then rebound. This one first stopped at 171 fs, and was continued in case a displaced atom had been slow only at its turning point. If a bond has changed, or the slab has gained or lost an atom, it's then relaxed with its back held, which is a sudden quench.", "surface": "The sheet has the bulk crystal's lattice, and hangs free. For this impact it was repeated sideways, to 1.94 times the area. The cell is W₃₁Se₆₂, over 292 Å², and 3.3 Å thick.", "known_errors": "This is one trajectory, and no yield or mean. The first collision changes smoothly with the aim and the energy, but what leaves and what damage stays can change wholly with a shift of a few tenths of an Å, as a real surface's vibrations would bring. The surface is undamaged, where one under a plasma is soon disordered. The electrons stay in their ground state, so an ion's neutralisation energy and any heating of the electrons are left out. The usual cells' sizes and frictions were tested with the learned potential NEP89 and a ZBL repulsion, on 780 impacts of Ar at 25 to 75 eV on 13 surfaces, against cells of about 800 to 1,500 atoms, which for the amorphous ones were wider but no deeper. The projectile's fate was the same in 97%, and the energy that it kept differed by a mean 0.4% of the impact's. Where either cell lost an atom off its top, both lost as many in about 70%. The counts of broken bonds differed by 28% of their mean. The sheet has no substrate, which would stiffen it, and could catch or send back what passes through. This sort of impact hasn't been checked against measurements.", "depths": "Depths count down from the host's top, which is the highest atom of its own elements in the slab at rest, outside any loose molecule, and are negative above that. Bonds are judged by distance.", "first_atoms_near_the_line_of_flight_in_r²SCAN": [{"atom": "Se", "depth_Å": 0.0, "off_the_line_by_Å": 0.1, "bonded_to": "3 W", "its_shortest_bond_Å": 2.53, "Bader_charge_e": -0.57}, {"atom": "W", "depth_Å": 1.67, "off_the_line_by_Å": 1.81, "bonded_to": "6 Se", "its_shortest_bond_Å": 2.53, "Bader_charge_e": 1.14}, {"atom": "W", "depth_Å": 1.67, "off_the_line_by_Å": 1.94, "bonded_to": "6 Se", "its_shortest_bond_Å": 2.53, "Bader_charge_e": 1.14}, {"atom": "W", "depth_Å": 1.67, "off_the_line_by_Å": 1.97, "bonded_to": "6 Se", "its_shortest_bond_Å": 2.53, "Bader_charge_e": 1.13}], "the_hardest_collision": {"about": "The step with the greatest force on the projectile, before anything had left. Its potential energy counts from the slab at rest and the projectile far away, and is a single point in each method on r²SCAN's structures.", "fs": 19.6, "depth_Å": -1.21, "nearest_atom": "Se", "distance_Å": 1.35, "r²SCAN_force_eV_per_Å": 116.0, "the_projectile's_kinetic_energy_eV": 7.28, "potential_energy_eV": {"r²SCAN": 33.87, "r²SCAN+rVV10": 33.7, "PBEsol": 32.98, "RPBE": 34.42}, "the_methods'_spread": "1.44 eV, which is 3% of the impact's energy"}, "afterwards": {"about": "The slab was relaxed in r²SCAN to forces of 0.07 eV/Å, which can leave a few tenths of an eV of strain. The lasting energy is that of this slab, and of each atom or group that was taken out, relaxed and at rest, over the untouched slab's and the free projectile's. The other methods' are single points on r²SCAN's structures. One k-point couples the damage to its periodic images, so each method's value includes -0.01 eV, by which a shifted 2×2 mesh changes r²SCAN's on the same structures. Places are given less the layer's own drift and ripples.", "lasting_energy_eV (negative is downhill)": {"r²SCAN": 5.33, "r²SCAN+rVV10": 5.59, "PBEsol": 5.95, "RPBE": 4.5}, "methods_on_its_sign": "they agree", "starting_places_with_no_like_atom_within_1_Å": "1 Se"}, "starting_structure": {"about": "36 atoms at and beneath the first contact, relaxed in r²SCAN. All places are in Cartesian Å, with x and y from the aim, and z from the host's top. The line of flight crosses x = y = 0 at z = 0.00.", "cell": [[11.55, -14.289, 0.0], [6.6, 17.147, 0.0], [0.0, 0.0, 17.3]], "r²SCAN_gap_on_these_k-points_eV": 2.23, "atoms": ["Se -0.09 -0.03 0.00", "Se 3.21 -0.03 0.00", "Se 1.56 2.82 0.00", "Se 1.56 -2.89 0.00", "Se -1.74 2.82 0.00", "Se -1.74 -2.89 0.00", "Se -3.39 -0.03 0.00", "Se 4.86 2.82 0.00", "Se 4.86 -2.89 0.00", "Se -0.09 5.68 0.00", "Se -0.09 -5.75 0.00", "Se -5.04 2.82 0.00", "Se -5.04 -2.89 0.00", "Se 6.51 -0.03 0.00", "Se 3.21 5.68 0.00", "W 1.56 0.92 -1.67", "W -0.09 -1.94 -1.67", "W -1.74 0.92 -1.67", "W 3.21 -1.94 -1.67", "W -0.09 3.78 -1.67", "W -3.39 -1.94 -1.67", "W 4.86 0.92 -1.67", "W 3.21 3.78 -1.67", "W 1.56 -4.80 -1.67", "W -3.39 3.78 -1.67", "W -1.74 -4.80 -1.67", "W -5.04 0.92 -1.67", "Se -0.09 -0.04 -3.33", "Se 3.21 -0.03 -3.33", "Se 1.56 2.82 -3.33", "Se 1.56 -2.89 -3.33", "Se -1.74 2.82 -3.33", "Se -1.74 -2.89 -3.33", "Se -3.39 -0.03 -3.33", "Se 4.86 2.82 -3.33", "Se 4.86 -2.89 -3.33"]}, "run_times": ["r²SCAN relaxation in VASP (93 atoms): 1,131 s on 32 vCPUs (AMD EPYC).", "single points of a free atom or molecule in VASP, in several spin states (r²SCAN), 2 runs (1 atoms): 32 to 46 s each on 16 vCPUs (AMD EPYC).", "a leg of a r²SCAN trajectory in VASP, 7 runs (94 atoms): 818 to 7,534 s each on 32 vCPUs (AMD EPYC, Intel Xeon).", "r²SCAN relaxation in VASP, after an impact, 2 runs (92 atoms): 2,869 to 3,848 s each on 32 vCPUs (AMD EPYC, Intel Xeon).", "single points in VASP (r²SCAN, r²SCAN+rVV10, PBEsol, RPBE), 3 runs (92 to 94 atoms): 369 to 735 s each on 32 vCPUs (Intel Xeon).", "single points of a free atom or molecule in VASP, in several spin states (r²SCAN, r²SCAN+rVV10, PBEsol, RPBE), 2 runs (1 atoms): 54 to 60 s each on 16 vCPUs (AMD EPYC).", "single point in VASP (r²SCAN), 2 runs (92 to 93 atoms): 944 to 1,104 s each on 32 vCPUs (AMD EPYC).", "r²SCAN single point in VASP, with Bader's charges by critic2 (93 atoms): 375 s on 32 vCPUs (Intel Xeon)."]}